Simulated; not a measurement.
{"material": "amorphous Si₇₄Ta₂₆ oxynitride with 14% N", "family": "silicate, aluminate and oxynitride glasses", "design": {"Al": 0, "Mg": 0, "Sr": 0, "La": 0, "Y": 0, "Sc": 0, "Ta": 26, "Ti": 0, "nitrogen": 14}, "nominal_atomic_percent": {"Si": 24.74, "Ta": 8.69, "O": 57.24, "N": 9.32}, "method": "One small cell of this glass, which a learned potential quenched from the melt. r²SCAN in the DFT code relaxed the atoms without spin, in a cell whose volume the potential had set, and HSE06 was run on the result. A gap lies between a cell's highest filled and lowest empty levels at Γ, so tail and defect states count. The formation energy is from the elements' crystals and O₂ and N₂ molecules, with no correction. The quench is many orders of magnitude faster than any real melt's, and the glass has no hydrogen or pores, so a deposited film may be denser or lighter. This composition may crystallise, unmix or lose nitrogen when it is really melted.", "check_against_measurements": "None of these values has been checked against measurements.", "atoms_in_the_cell": {"N": 7, "O": 45, "Si": 19, "Ta": 7}, "shows_crystalline_order": false, "formation_energy_ev_per_atom": -2.589, "r2scan_gap_ev": 2.815, "hse06_gap_ev": 3.743, "relaxation": {"converged": true, "steps": 10, "energy_change_ev": -0.239, "largest_force_left_ev_per_angstrom": 0.058}, "structure_from_the_learned_potential": {"cubic_cell_side_angstrom": 10.557, "positions_angstrom": {"N": [[9.719, 1.978, 3.851], [6.423, 9.034, 9.678], [3.453, 5.796, 7.16], [1.698, 0.351, 4.784], [1.478, 7.612, 2.997], [9.862, 9.348, 4.169], [9.374, 3.368, 9.745]], "O": [[5.881, 1.674, 9.427], [5.797, 1.784, 6.804], [4.932, 3.896, 8.12], [0.774, 2.068, 6.605], [7.64, 5.589, 9.812], [6.21, 7.954, 4.279], [2.077, 5.878, 9.517], [9.826, 7.316, 6.162], [8.116, 1.471, 5.592], [6.034, 10.556, 4.85], [4.704, 8.691, 6.238], [3.644, 8.137, 1.306], [2.035, 10.025, 2.101], [1.612, 3.275, 3.105], [7.395, 3.441, 8.084], [9.81, 10.206, 6.859], [9.746, 4.254, 2.534], [4.295, 3.826, 3.305], [5.44, 4.556, 5.589], [3.049, 2.693, 5.251], [0.122, 7.37, 8.68], [8.992, 5.424, 7.79], [6.171, 5.501, 3.266], [1.868, 8.02, 5.778], [0.193, 2.05, 1.324], [7.198, 10.134, 7.116], [2.767, 1.082, 7.405], [5.288, 6.871, 10.048], [6.741, 7.607, 1.811], [5.645, 10.262, 1.184], [0.228, 5.752, 4.391], [1.274, 8.152, 0.323], [3.482, 1.383, 3.038], [0.753, 1.254, 9.255], [8.341, 8.177, 8.21], [8.159, 1.092, 0.842], [8.643, 0.153, 9.191], [8.676, 4.228, 4.937], [6.06, 6.313, 7.443], [8.484, 6.508, 3.504], [3.928, 9.458, 3.857], [2.612, 8.283, 8.599], [0.89, 5.417, 7.179], [6.787, 2.954, 3.882], [2.129, 3.469, 8.446]], "Si": [[10.181, 6.426, 7.421], [5.991, 2.681, 8.142], [3.077, 2.838, 3.614], [2.205, 1.494, 5.913], [1.501, 7.418, 9.495], [2.069, 8.426, 1.719], [6.741, 0.711, 6.093], [5.691, 4.183, 4.035], [2.161, 5.044, 8.097], [8.609, 9.745, 7.838], [5.014, 5.109, 7.034], [8.406, 4.42, 8.917], [5.234, 9.159, 4.745], [0.076, 2.87, 2.708], [1.557, 2.0, 8.104], [2.756, 10.541, 3.445], [8.3, 2.708, 4.489], [9.413, 5.193, 3.832], [6.931, 6.908, 3.261]], "Ta": [[9.727, 1.697, 10.324], [0.377, 7.697, 4.488], [10.202, 0.338, 5.052], [6.883, 7.11, 8.944], [3.233, 7.745, 6.917], [5.406, 8.341, 0.723], [6.792, 0.291, 10.351]]}}, "structure_relaxed_by_dft": {"cubic_cell_side_angstrom": 10.557, "positions_angstrom": {"N": [[9.694, 1.953, 3.805], [6.598, 8.962, 9.78], [3.437, 5.784, 7.212], [1.712, 0.366, 4.78], [1.529, 7.645, 2.994], [9.956, 9.36, 4.122], [9.379, 3.347, 9.721]], "O": [[5.915, 1.624, 9.386], [5.779, 1.837, 6.769], [4.898, 3.868, 8.151], [0.77, 2.086, 6.614], [7.642, 5.59, 9.835], [6.233, 7.963, 4.296], [2.04, 5.91, 9.559], [9.87, 7.342, 6.157], [8.111, 1.482, 5.591], [6.004, 10.551, 4.88], [4.689, 8.657, 6.25], [3.636, 8.159, 1.221], [2.074, 10.058, 2.077], [1.596, 3.242, 3.105], [7.373, 3.466, 8.087], [9.791, 10.192, 6.832], [9.727, 4.249, 2.522], [4.28, 3.846, 3.297], [5.401, 4.522, 5.616], [3.035, 2.727, 5.25], [0.073, 7.377, 8.714], [8.961, 5.443, 7.782], [6.206, 5.478, 3.334], [1.91, 7.972, 5.749], [0.189, 2.053, 1.301], [7.171, 10.203, 7.158], [2.805, 1.162, 7.405], [5.283, 6.921, 9.945], [6.728, 7.537, 1.835], [5.644, 10.241, 1.175], [0.235, 5.736, 4.357], [1.221, 8.206, 0.332], [3.516, 1.381, 3.075], [0.763, 1.225, 9.234], [8.308, 8.183, 8.124], [8.164, 1.088, 0.823], [8.67, 0.154, 9.181], [8.645, 4.219, 4.9], [6.046, 6.294, 7.417], [8.521, 6.551, 3.529], [3.93, 9.43, 3.862], [2.57, 8.281, 8.592], [0.88, 5.449, 7.223], [6.747, 2.912, 3.9], [2.1, 3.486, 8.508]], "Si": [[10.164, 6.463, 7.423], [5.981, 2.668, 8.146], [3.07, 2.839, 3.615], [2.192, 1.532, 5.917], [1.457, 7.439, 9.517], [2.09, 8.462, 1.69], [6.735, 0.745, 6.094], [5.676, 4.15, 4.06], [2.123, 5.059, 8.158], [8.597, 9.765, 7.825], [4.99, 5.082, 7.068], [8.403, 4.424, 8.913], [5.231, 9.143, 4.768], [0.059, 2.868, 2.682], [1.554, 2.012, 8.108], [2.782, 10.539, 3.441], [8.293, 2.686, 4.454], [9.413, 5.186, 3.827], [6.946, 6.892, 3.299]], "Ta": [[9.749, 1.683, 10.305], [0.419, 7.67, 4.458], [10.211, 0.319, 5.036], [6.917, 7.089, 8.914], [3.222, 7.715, 6.941], [5.434, 8.313, 0.722], [6.822, 0.265, 10.376]]}}, "run_times": ["a learned potential's quench at 7 K/ps in LAMMPS, 4 melts to a run, 4 runs (398 to 401 atoms): 3,220 to 4,746 s each on 4 vCPUs (AMD EPYC, Intel Xeon).", "a learned potential's quench of 6 small cells in LAMMPS (78 atoms): 164 s on 4 vCPUs (AMD EPYC).", "r²SCAN relaxation, 6 runs (78 to 80 atoms): 41 to 112 s each on 16 vCPUs (AMD EPYC).", "r²SCAN single point, 6 runs (78 to 80 atoms): 7 to 12 s each on 16 vCPUs (AMD EPYC, Intel Xeon).", "HSE06 single point, 6 runs (78 to 80 atoms): 13 to 27 s each on 16 vCPUs (AMD EPYC, Intel Xeon)."]}